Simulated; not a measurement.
{"formula": "FrK4I5", "space_group": "Immm", "property": "orbital make-up of the electronic states", "method": {"name": "r²SCAN+rVV10, with Löwdin's projections of the states", "program": "our DFT code", "known_error": "In our tests on 61 crystals, our DFT code and VASP agreed within 0.05 eV on a centre and 1 point on a share nine times in ten, but another choice of orbitals often changes a share by 10 to 60% of itself, and typically moves a centre by 0.1 eV, or by 0.3 for an early metal's d and 0.7 for a metal's p."}, "notes": ["Our DFT code projects the states on free atoms' orbitals, made orthogonal by Löwdin's method, and our own script averages over energy, so counts and shares are approximate.", "A shell's centre is the mean energy of the middle 80% of its filled states, over all its element's atoms, and its marks are the means around their 10% and 90% points. Its count includes its share of the bonds, so a formally empty shell has one too.", "Energies are from the valence-band top, and states are counted down to −17 eV. A shell may have gaps between its marks, so its centre is a mean and needn't be a level. Weight in a distant band can pull a mark far out, and the centre too.", "The shares of the highest filled and the lowest empty state are means over any states that are degenerate with them. Those within 0.3 eV can differ, since a flatter band nearby can outweigh that state.", "These states are calculated without spin–orbit coupling, which would split I 5p.", "The remaining notes are on the crystal's structure and ground state.", "Nearly all the compounds of Fr from which the hull is built are copies of like elements' compounds, so a missing competing phase is likelier than usual.", "The gap of a halide in r²SCAN+rVV10 is typically 25 to 35% too narrow, by our tests.", "With spin–orbit coupling a gap in r²SCAN+rVV10 is usually too narrow, so it needn't be nearer the real one than the gap without."], "caution": "Some of these results are doubtful; see the notes after them.", "structure": {"cell": {"a": 5.027, "b": 7.269, "c": 25.527}, "sites": [["Fr", "2a", 0, 0, 0], ["K", "4i", 0, 0, 0.2066], ["K", "4i", 0, 0, 0.3982], ["I", "2d", 0.5, 0, 0.5], ["I", "4j", 0.5, 0, 0.113], ["I", "4j", 0.5, 0, 0.3024]], "relaxed_in": "r²SCAN+rVV10", "starting_structure": "a guess, made by putting other elements into another crystal's structure, with its cell estimated from like compounds, by learned potentials and a fit to DFT's volumes"}, "values": {"filled_shells": {"K 3p": {"electrons_per_atom": 6.0, "centre_eV": -12.37, "lower_mark_eV": -12.5, "upper_mark_eV": -12.2}, "I 5p": {"electrons_per_atom": 5.7, "centre_eV": -0.54, "lower_mark_eV": -1.0, "upper_mark_eV": -0.2}}, "shares_within_0.3_eV_of_the_valence_band_top_percent": {"I 5p": 97, "the rest": 3}, "shares_within_0.3_eV_of_the_conduction_band_bottom_percent": {"I 5p": 3, "the rest": 97}, "shares_of_the_highest_filled_state_percent": {"I 5p": 99, "the rest": 1}, "shares_of_the_lowest_empty_state_percent": {"the rest": 100}}, "ground_state": {"method": "r²SCAN+rVV10", "program": "our DFT code", "energy_above_hull_meV_per_atom": 31, "magnetic_order": "none"}, "notes_on_the_results": {"notes": ["The highest energy at which K 3p holds most of the states is −12.22 eV, and the next band begins 1.30 eV above that.", "The rest of the states lies in shells that aren't named, such as most elements' outer s, or in no orbital, as between the atoms. At the conduction-band bottom it is so large that the named shells are a poor description. Most metals' empty p shells aren't projected on, so their neighbours' counts and shares take in part of that weight."]}, "run_times": {"this_property": ["Our DFT code, r²SCAN+rVV10 single point with density of states (10 atoms, 5×5×5 k-mesh, 11×11×11 k-mesh for the density of states): 39 s on 16 vCPUs (AMD EPYC)."]}}